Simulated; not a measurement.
{"title": "Diffusion of Ru through Ti₃SiC₂, as an interstitial", "series": ["Guests in Ti₃SiC₂, between the sites", "Ru in conducting carbides, between the sites"], "method": "Plane-wave PAW DFT in our DFT code, in a neutral periodic cell of the ideal crystal, of fixed size, at 0 K, with no zero-point energy or spin–orbit coupling. The learned potential PET-OMat-S 1.0 proposed starting structures, and gives none of the values. r²SCAN relaxed them with quicker settings: a 2×2×2 k-mesh, a smearing of 0.2 eV, coarser grids, larger cores for a host's late metals, and plane waves that fade out around 390 eV. r²SCAN's energies are single points at those structures, on a 6×6×4 mesh (interpolated from a coarser one) with that cutoff at 450 eV and a search for lower electronic and magnetic states, and are extrapolated from a smearing of 0.1 eV to none. PBEsol, RPBE and optB86b-vdW gave single points on the coarse mesh, with spin only where r²SCAN has moments and with those structures stretched to each one's own lattice, and take r²SCAN's correction for the mesh. HSE06 did likewise at r²SCAN's lattice, for r²SCAN's lowest form and highest saddle alone, though a hybrid on so coarse a mesh is unreliable in a conductor.", "search": "The potential found 17 forms and tried 56 paths between them. r²SCAN then made 16 relaxations, screened the saddles that could matter by single points, and made 9 climbing-image elastic bands, from bent starts. No saddle's vibrations were calculated. The search lets the guest push out a host atom that stays near, but adds no other defect to the ideal crystal. This is diffusion through the perfect lattice, while in a real film grain boundaries are often much faster.", "definitions": "The migration barrier is the highest saddle of the lowest path found on which the guest can travel without end, over the defect's lowest form. The highest saddle over the guest's own element is the solution energy plus the barrier. The guest comes from hexagonal close-packed Ru. The host's formation energy takes its carbon from diamond. A relaxation volume is by how much the defect would swell the crystal at a fixed shape (which the bulk modulus also assumes), and directions are on the conventional cell's three axes.", "known_errors": "Interstitials' barriers in compounds haven't been checked against measurements. In tests, a final mesh 1.6 times as dense moved 9 barriers by 0.01 eV on average (0.4% of their size, and 0.03 eV at most), and 21 vacancies' formation energies by 0.03 eV on average (1.4% of their size, and 0.13 eV at most). Cells of twice the size moved 14 barriers by 0.09 eV on average (3.0% of their size, and 0.39 eV at most), and 12 vacancies' formation energies by 0.07 eV on average (2.3% of their size, and 0.29 eV at most). VASP in our DFT code's place moved 7 barriers by 0.01 eV on average (0.3% of their size, and 0.02 eV at most), and 4 vacancies' formation energies by 0.01 eV on average (0.3% of their size, and 0.02 eV at most). The search can miss a lower path or form. Of 53 routes that a test searched again, twice as hard and with other potentials, 4 ended with a saddle or a resting form over 0.1 eV lower, and 2 with one that much higher, by up to 23% of the barrier. ", "host": {"name": "Ti₃SiC₂", "structure": "layered MAX phase", "space_group": "P6_3/mmc (194)", "r²SCAN lattice constants, Å": [3.067, 3.067, 17.681], "r²SCAN bulk modulus, GPa": 193, "supercell": "192 sites, at least 12.27 Å from their images", "formation energy, eV per atom": {"r²SCAN": -0.97, "PBEsol": -0.93, "RPBE": -0.86, "optB86b-vdW": -0.93}, "r²SCAN mean Bader charges, e": {"Ti": 1.63, "Si": -1.05, "C": -1.92}}, "values": {"migration barrier, eV": {"r²SCAN": 1.01, "PBEsol": 0.94, "RPBE": 0.86, "optB86b-vdW": 0.93, "HSE06": 1.09}, "solution energy, eV": {"r²SCAN": 0.5, "PBEsol": 0.85, "RPBE": 0.67, "optB86b-vdW": 0.88}, "highest saddle over the guest's own element, eV": {"r²SCAN": 1.52, "PBEsol": 1.79, "RPBE": 1.54, "optB86b-vdW": 1.81}, "directions": "That barrier is for travel within the (0 0 1) plane or any equivalent.", "migration barrier in all three dimensions (an upper bound), eV": {"r²SCAN": 8.6, "PBEsol": 8.29, "RPBE": 7.98, "optB86b-vdW": 8.06}, "agreement": "r²SCAN, PBEsol, RPBE and optB86b-vdW put the migration barrier from 0.86 to 1.01 eV, a spread of 15% of r²SCAN's value."}, "rates": {"about": "Each is log₁₀ of a rate in s⁻¹, as ν exp(−E/kT) with that functional's energy. ν is 3.8 THz, the frequency in a sine-shaped well of the limiting hop's r²SCAN height, length and mass. That leaves out the entropy and the number of equivalent hops, which can add two or more decades, and an error of 0.1 eV is 0.75 decades at 400 °C.", "one interstitial's passages over the highest saddle": {"100 °C": {"r²SCAN": -1.1, "PBEsol": -0.1, "RPBE": 0.9, "optB86b-vdW": 0.1}, "400 °C": {"r²SCAN": 5.0, "PBEsol": 5.6, "RPBE": 6.1, "optB86b-vdW": 5.6}, "800 °C": {"r²SCAN": 7.8, "PBEsol": 8.2, "RPBE": 8.5, "optB86b-vdW": 8.2}}}, "the lowest form, in r²SCAN": {"form": "The guest lies off the sites, 1.0 Å from the nearest. Empty or shared site: Si (1.0 Å from the guest). An atom of Si lies off the sites, 2.28 Å from the guest.", "guest's nearest atoms' distances, Å": {"Si": [2.28, 2.4, 2.45, 2.73], "Ti": [2.52, 2.52, 2.73, 2.73]}, "guest's Bader charge, e": -1.5, "guest's Bader volume, Å³": 20.3, "guest's moment, μB": 0.0, "relaxation volume, Å³": 12.3, "atoms around the guest (x y z from it, Å)": "Si 1.52 -1.71 0.00; Si -1.45 1.91 0.00; Si 1.70 1.76 0.00; Ti -1.34 -0.06 2.13; Ti -1.34 -0.06 -2.13; Ti 1.75 -0.08 -2.09; Ti 1.75 -0.08 2.09; Si -2.55 -1.00 0.00; Ti 0.19 2.54 2.05; Ti 0.18 2.54 -2.05; C 0.22 0.79 -3.20; C 0.22 0.79 3.20; Ti 0.20 -2.75 -2.01; Ti 0.20 -2.75 2.01"}, "the highest saddle, in r²SCAN": {"on a hop in which": "an atom of Si moves 1.54 Å, an atom of Si moves 1.42 Å and the guest moves 1.42 Å", "guest's nearest atoms' distances, Å": {"Si": [2.27, 2.29, 2.33], "Ti": [2.59, 2.59, 2.8, 2.81, 2.84, 2.84]}, "guest's Bader charge, e": -1.7, "guest's Bader volume, Å³": 20.6, "guest's moment, μB": 0.0, "relaxation volume, Å³": 15.0, "atoms around the guest (x y z from it, Å)": "Si -0.50 -2.21 -0.01; Si -1.39 1.83 0.00; Si 2.11 0.99 0.00; Ti -1.32 -0.75 2.10; Ti -1.32 -0.75 -2.11; Ti 1.76 -0.72 2.06; Ti 1.76 -0.72 -2.06; Ti 0.24 1.94 2.06; Ti 0.24 1.94 -2.07; C 0.23 0.16 3.18; C 0.23 0.16 -3.18; Si -2.95 -1.50 0.00"}, "path": {"about": "Energies here are r²SCAN's with the quicker settings, over form A, which is the lowest with the final ones. These hops can be repeated without end, and each round advances the guest by 2.66 Å along [2 1 0] on average.", "forms": {"A": {"energy, eV": 0.0, "form": "The guest lies off the sites, 1.0 Å from the nearest. Empty or shared site: Si (1.0 Å from the guest). An atom of Si lies off the sites, 2.28 Å from the guest."}}, "hops": [{"from": "A", "to": "A", "in which": "an atom of Si moves 1.54 Å, an atom of Si moves 1.42 Å and the guest moves 1.42 Å", "top, eV": 1.01}, {"from": "A", "to": "A", "in which": "the guest moves 1.49 Å", "top, eV": 0.59}]}, "run_times": ["r²SCAN relaxation of the perfect supercell, in our DFT code (192 atoms): 189 s on 16 vCPUs (AMD EPYC).", "r²SCAN single points at the full cutoff, on the fine mesh with a search for lower electronic states, and on the coarse mesh, in our DFT code, 6 runs (192 to 193 atoms): 785 to 1,698 s each on 32 vCPUs (AMD EPYC, Intel Xeon).", "single points in PBEsol, RPBE, optB86b-vdW, in our DFT code, 2 runs (192 to 193 atoms): 313 to 1,755 s each on 8 vCPUs (AMD EPYC).", "relaxations of a reference crystal or molecule in each functional, in our DFT code, 10 runs (2 to 12 atoms): 5 to 29 s each on 8 vCPUs (AMD EPYC).", "a search for forms and paths with the learned potential PET-OMat-S 1.0, which only proposes structures (193 atoms): 1,310 s on 8 vCPUs (Intel Xeon).", "a stretch of the search for the lowest path, which is many r²SCAN relaxations and elastic bands, in our DFT code, 7 runs (193 atoms): 4 to 4,452 s each on 16 vCPUs (AMD EPYC).", "single points in HSE06, in our DFT code (193 atoms): 64 s on one H200."]}